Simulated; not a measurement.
{"series": "The (100) films of PtSi (MnP type) with both faces ending in Si that, as cut, lies 0.96 Å above the next layer, of Pt", "what_changes": "the thickness", "about": "These values are gathered from the members' own records, and the series may have further members that aren't given here. A pair of members is compared in the methods that have both. The methods disagree on it if two put it in opposite orders, each by more than any stated margin, and it's otherwise too close to tell if one is within that margin. Signs are counted likewise. A percentage is null where the mean size is within the margin. Agreement between methods doesn't show that they're right.", "quantities": [{"quantity": "the ballistic conductance per area along [010], in 1/(fΩ m²)", "methods_and_checks": ["Plane-wave DFT in VASP, for perfect, free-standing cuts through the crystal, relaxed in r²SCAN in their shortest repeat, and scaled to each other method's lattice. PBEsol+SOC has spin–orbit coupling. Sizes are nominal. The ballistic conductance counts the open channels at 300 K, and isn't a resistivity. It hasn't been checked against measurements."], "members": [{"member": "0.56 nm, of Pt4Si4", "r²SCAN": 0.798, "PBEsol": 0.809, "RPBE": 0.788, "PBEsol+SOC": 0.697}, {"member": "0.84 nm, of Pt6Si6", "r²SCAN": 0.528, "PBEsol": 0.534, "RPBE": 0.526, "PBEsol+SOC": 0.534}, {"member": "1.12 nm, of Pt8Si8", "r²SCAN": 0.423, "PBEsol": 0.427, "RPBE": 0.416, "PBEsol+SOC": 0.411}, {"member": "1.68 nm, of Pt12Si12", "r²SCAN": 0.345, "PBEsol": 0.35, "RPBE": 0.344, "PBEsol+SOC": 0.341}], "agreement": {"margin": 0.01, "all methods": {"on_each_member's_sign": {"agree": 4, "disagree": 0}, "on_each_pair's_order": {"agree": 6, "disagree": 0}}, "PBEsol against r²SCAN": {"on_each_member's_sign": {"agree": 4, "disagree": 0}, "on_each_pair's_order": {"agree": 6, "disagree": 0}, "mean_difference": 0.0065, "mean_absolute_difference_as_percent_of_the_mean_size": 1.2, "mean_absolute_difference_in_changes_between_members_as_percent_of_their_mean_size": 1.5}, "RPBE against r²SCAN": {"on_each_member's_sign": {"agree": 4, "disagree": 0}, "on_each_pair's_order": {"agree": 6, "disagree": 0}, "mean_difference": -0.005, "mean_absolute_difference_as_percent_of_the_mean_size": 1.0, "mean_absolute_difference_in_changes_between_members_as_percent_of_their_mean_size": 2.2}, "PBEsol+SOC against r²SCAN": {"on_each_member's_sign": {"agree": 4, "disagree": 0}, "on_each_pair's_order": {"agree": 6, "disagree": 0}, "mean_difference": -0.0278, "mean_absolute_difference_as_percent_of_the_mean_size": 5.9, "mean_absolute_difference_in_changes_between_members_as_percent_of_their_mean_size": 22.5}}}, {"quantity": "the ballistic conductance per area along [001], in 1/(fΩ m²)", "methods_and_checks": ["Plane-wave DFT in VASP, for perfect, free-standing cuts through the crystal, relaxed in r²SCAN in their shortest repeat, and scaled to each other method's lattice. PBEsol+SOC has spin–orbit coupling. Sizes are nominal. The ballistic conductance counts the open channels at 300 K, and isn't a resistivity. It hasn't been checked against measurements."], "members": [{"member": "0.56 nm, of Pt4Si4", "r²SCAN": 0.695, "PBEsol": 0.718, "RPBE": 0.677, "PBEsol+SOC": 0.463}, {"member": "0.84 nm, of Pt6Si6", "r²SCAN": 0.36, "PBEsol": 0.362, "RPBE": 0.348, "PBEsol+SOC": 0.345}, {"member": "1.12 nm, of Pt8Si8", "r²SCAN": 0.228, "PBEsol": 0.234, "RPBE": 0.239, "PBEsol+SOC": 0.222}, {"member": "1.68 nm, of Pt12Si12", "r²SCAN": 0.367, "PBEsol": 0.373, "RPBE": 0.361, "PBEsol+SOC": 0.32}], "agreement": {"margin": 0.01, "all methods": {"on_each_member's_sign": {"agree": 4, "disagree": 0}, "on_each_pair's_order": {"agree": 5, "disagree": 1}}, "PBEsol against r²SCAN": {"on_each_member's_sign": {"agree": 4, "disagree": 0}, "on_each_pair's_order": {"agree": 5, "disagree": 0, "too_close_to_tell": 1}, "mean_difference": 0.00925, "mean_absolute_difference_as_percent_of_the_mean_size": 2.2, "mean_absolute_difference_in_changes_between_members_as_percent_of_their_mean_size": 4.5}, "RPBE against r²SCAN": {"on_each_member's_sign": {"agree": 4, "disagree": 0}, "on_each_pair's_order": {"agree": 5, "disagree": 0, "too_close_to_tell": 1}, "mean_difference": -0.00625, "mean_absolute_difference_as_percent_of_the_mean_size": 2.8, "mean_absolute_difference_in_changes_between_members_as_percent_of_their_mean_size": 6.6}, "PBEsol+SOC against r²SCAN": {"on_each_member's_sign": {"agree": 4, "disagree": 0}, "on_each_pair's_order": {"agree": 5, "disagree": 0, "too_close_to_tell": 1}, "mean_difference": -0.075, "mean_absolute_difference_as_percent_of_the_mean_size": 18.2, "mean_absolute_difference_in_changes_between_members_as_percent_of_their_mean_size": 50.4}}}, {"quantity": "the excess energy over the bulk and any surplus element, for the nominal surface, as a mean of both faces, in J/m²", "methods_and_checks": ["Plane-wave DFT in VASP, for perfect, free-standing cuts through the crystal, relaxed in r²SCAN in their shortest repeat, and scaled to each other method's lattice. PBEsol+SOC has spin–orbit coupling. Sizes are nominal. The ballistic conductance counts the open channels at 300 K, and isn't a resistivity. It hasn't been checked against measurements."], "members": [{"member": "0.56 nm, of Pt4Si4", "r²SCAN": 1.59, "PBEsol": 1.74, "RPBE": 1.24}, {"member": "0.84 nm, of Pt6Si6", "r²SCAN": 1.61, "PBEsol": 1.76, "RPBE": 1.27}, {"member": "1.12 nm, of Pt8Si8", "r²SCAN": 1.59, "PBEsol": 1.74, "RPBE": 1.26}, {"member": "1.68 nm, of Pt12Si12", "r²SCAN": 1.57, "PBEsol": 1.73, "RPBE": 1.25}], "agreement": {"margin": 0.03, "all methods": {"on_each_member's_sign": {"agree": 4, "disagree": 0}, "on_each_pair's_order": {"agree": 0, "disagree": 0, "too_close_to_tell": 6}}, "PBEsol against r²SCAN": {"on_each_member's_sign": {"agree": 4, "disagree": 0}, "on_each_pair's_order": {"agree": 0, "disagree": 0, "too_close_to_tell": 6}, "mean_difference": 0.152, "mean_absolute_difference_as_percent_of_the_mean_size": 9.6, "mean_absolute_difference_in_changes_between_members_as_percent_of_their_mean_size": null}, "RPBE against r²SCAN": {"on_each_member's_sign": {"agree": 4, "disagree": 0}, "on_each_pair's_order": {"agree": 0, "disagree": 0, "too_close_to_tell": 6}, "mean_difference": -0.335, "mean_absolute_difference_as_percent_of_the_mean_size": 21.1, "mean_absolute_difference_in_changes_between_members_as_percent_of_their_mean_size": null}}}]}